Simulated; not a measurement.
{"formula": "Ra2SrSc2O6", "space_group": "I4/mmm", "property": "effective masses", "method": {"name": "r²SCAN without spin–orbit coupling or phonons, as the bare bands' conductivity masses, averaged over each edge's carriers at 300 K", "program": "The DFT code and BoltzTraP2 26.3.1", "known_error": "In our tests against HSE06 with spin–orbit coupling, r²SCAN's mean masses were 8% off for the electrons of 12 semiconductors and 13% off for the holes of nine, which were mostly too light."}, "notes": ["A carrier's mass is the harmonic mean over directions.", "The distance to the next band is the least at one k-point, among the states within 0.1 eV of the edge.", "Values are capped at 50 mₑ. A heavier mass is only rough, and the interpolation's noise can make it far too light.", "Coordinates of k are in the reciprocal axes of the conventional cell.", "The remaining notes are on the crystal's structure and ground state.", "Nearly all the compounds of Ra from which the hull is built are copies of like elements' compounds, so a missing competing phase is likelier than usual.", "The gap in r²SCAN is typically 20 to 30% too narrow, by our tests."], "values": {"electron_mass_mₑ": 1.5, "electron_masses_by_direction_mₑ": {"in the ab plane": 0.98, "along c": "over 50"}, "electron_density_of_states_mass_mₑ": 2.5, "effective_density_of_conduction_states_at_300_K_per_cm3": 9.8e+19, "conduction_bottom_at": "zone-boundary point k = (0.5, 0.5, 0)", "distance_to_the_next_conduction_band_eV": 1.28, "hole_mass_mₑ": 1.5, "hole_masses_by_direction_mₑ": {"in the ab plane": 0.97, "along c": "over 50"}, "hole_density_of_states_mass_mₑ": 2.5, "effective_density_of_valence_states_at_300_K_per_cm3": 9.7e+19, "valence_top_at": "zone-boundary point k = (0.5, 0.5, 0)", "distance_to_the_next_valence_band_eV": 0.12}, "structure": {"cell": {"a": 4.144, "c": 21.255}, "sites": [["Ra", "4e", 0, 0, 0.1793], ["Sr", "2a", 0, 0, 0], ["Sc", "4e", 0, 0, 0.4057], ["O", "4e", 0, 0, 0.3125], ["O", "8g", 0, 0.5, 0.0771]], "relaxed_in": "r²SCAN", "starting_structure": "a guess, made by putting other elements into another crystal's structure, with its cell estimated from like compounds, by learned potentials and a fit to DFT's volumes"}, "ground_state": {"method": "r²SCAN", "program": "dft", "energy_above_hull_meV_per_atom": 0, "magnetic_order": "none"}, "notes_on_the_results": {"notes": ["Electrons, whose edge lies at the zone-boundary point k = (0.5, 0.5, 0): 0.98 mₑ in the ab plane and 2600 along c, with a harmonic mean of 1.46. Their density-of-states mass, with all bands and valleys, is 2.48 mₑ. At the edge's own wavevector, the next band lies 1.37 eV higher. Among the states within 0.1 eV of the edge, that vertical distance falls to about 1.28 eV.", "Holes, whose edge lies at the zone-boundary point k = (0.5, 0.5, 0): 0.97 mₑ in the ab plane and 52000 along c, with a harmonic mean of 1.46. Their density-of-states mass, with all bands and valleys, is 2.46 mₑ. At the edge's own wavevector, the next band lies 0.18 eV lower. Among the states within 0.1 eV of the edge, that vertical distance falls to about 0.12 eV."]}, "run_times": {"this_property": ["r²SCAN single point with band energies, 4 runs (11 atoms, 64 k-points): from 5 s (bands at 1 k-point) to 17 s (bands at 102 k-points) on 4 vCPUs (Intel Xeon), summing to 46 s.", "r²SCAN single point with band energies, 2 runs (11 atoms, 64 k-points, bands at 320 k-points): 10 to 21 s each on 16 vCPUs.", "BoltzTraP2, band interpolation and Boltzmann transport (11 atoms, 3 bands, 198 irreducible k-points): 5 s on 4 vCPUs (AMD EPYC).", "Together these used 12 vCPU-minutes."]}}